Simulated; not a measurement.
{"film": "CuAl2", "about": "The clean faces of a conductor for atomic layer deposition.", "method": "Plane-wave PAW DFT, with no Hubbard U or spin–orbit coupling. rev-vdW-DF2 made the structures, and the other functionals are single points on those. Each energy had a search for lower electronic states, and is extrapolated to no smearing. optB88-vdW is close kin to rev-vdW-DF2, so their agreement shows little, and RPBE has no dispersion, which leaves layered and molecular crystals strained or unbound. Each slab is at least 12 Å thick, with the same ending on both sides and its middle held, and was shaken and relaxed in the face's smallest cell, so no larger reconstruction was searched. optB88-vdW and RPBE have spin on a slab only where rev-vdW-DF2 found a moment. Only up to nine faces with the smallest cells were tried, and none whose two sides can't be alike. Surface energies are at the middle of the range of chemical potentials, whose limits are where the film lies beside its neighbours among the solids that were calculated, by each functional's static energies. The indices are those of a cell with sides of 6.044, 6.044 and 4.870 Å.", "lab_check": "These surface energies and work functions haven't been checked against measurements.", "crystal_in_rev-vdW-DF2": {"space_group": "I4/mcm (140)", "cell_of_the_indices": {"a_Å": 6.044, "b_Å": 6.044, "c_Å": 4.87, "alpha": 90.0, "beta": 90.0, "gamma": 90.0}}, "Al-poor_and_rich_neighbours": {"rev-vdW-DF2": ["CuAl", "Al"], "r²SCAN+rVV10": ["CuAl", "Al"], "optB88-vdW": ["CuAl", "Al"], "RPBE": ["CuAl", "Al"]}, "doubt": "In r²SCAN+rVV10 this crystal lies above a mixture of its neighbours, so its two limits cross.", "faces": [{"face": "(001), ending 1", "outer_planes_as_cut_with_their_depths_in_Å": "Al4 0.0; Cu2 1.2; Al4 2.4; Cu2 3.7", "cell_in_Å²": 36.5, "surface_energy_in_J/m²": {"rev-vdW-DF2": 1.05, "r²SCAN+rVV10": 1.14, "optB88-vdW": 0.94, "RPBE": 0.86}, "rev-vdW-DF2_at_the_Al-poor_and_rich_limits": [1.08, 1.03], "work_function_in_eV": {"rev-vdW-DF2": 4.06, "r²SCAN+rVV10": 3.99, "optB88-vdW": 4.06, "RPBE": 3.83}, "largest_move_in_rev-vdW-DF2_in_Å": 0.21}, {"face": "(110), ending 1", "outer_planes_as_cut_with_their_depths_in_Å": "Al2 0.0; Al 1.4; Cu2 2.1; Al 2.9", "cell_in_Å²": 20.8, "surface_energy_in_J/m²": {"rev-vdW-DF2": 1.16, "r²SCAN+rVV10": 1.29, "optB88-vdW": 1.05, "RPBE": 0.95}, "rev-vdW-DF2_at_the_Al-poor_and_rich_limits": [1.18, 1.14], "work_function_in_eV": {"rev-vdW-DF2": 4.47, "r²SCAN+rVV10": 4.48, "optB88-vdW": 4.48, "RPBE": 4.28}, "largest_move_in_rev-vdW-DF2_in_Å": 0.04}, {"face": "(101), ending 2", "outer_planes_as_cut_with_their_depths_in_Å": "Al 0.0; Al 1.2; Cu 1.5; Al 1.9", "cell_in_Å²": 23.5, "surface_energy_in_J/m²": {"rev-vdW-DF2": 1.17, "r²SCAN+rVV10": 1.29, "optB88-vdW": 1.05, "RPBE": 0.95}, "rev-vdW-DF2_at_the_Al-poor_and_rich_limits": [1.19, 1.16], "work_function_in_eV": {"rev-vdW-DF2": 4.16, "r²SCAN+rVV10": 4.14, "optB88-vdW": 4.17, "RPBE": 3.95}, "largest_move_in_rev-vdW-DF2_in_Å": 0.47}, {"face": "(211), ending 4", "outer_planes_as_cut_with_their_depths_in_Å": "Al 0.0; Al 0.3; Al 0.4; Al 0.7", "cell_in_Å²": 37.6, "surface_energy_in_J/m²": {"rev-vdW-DF2": 1.17, "r²SCAN+rVV10": 1.28, "optB88-vdW": 1.06, "RPBE": 0.93}, "rev-vdW-DF2_at_the_Al-poor_and_rich_limits": [1.19, 1.15], "work_function_in_eV": {"rev-vdW-DF2": 4.31, "r²SCAN+rVV10": 4.27, "optB88-vdW": 4.31, "RPBE": 4.08}, "largest_move_in_rev-vdW-DF2_in_Å": 0.32}, {"face": "(112), ending 2", "outer_planes_as_cut_with_their_depths_in_Å": "Al 0.0; Al 0.8; Al2Cu2 1.4; Al 2.1", "cell_in_Å²": 42.0, "surface_energy_in_J/m²": {"rev-vdW-DF2": 1.17, "r²SCAN+rVV10": 1.3, "optB88-vdW": 1.05, "RPBE": 0.94}, "rev-vdW-DF2_at_the_Al-poor_and_rich_limits": [1.18, 1.16], "work_function_in_eV": {"rev-vdW-DF2": 4.3, "r²SCAN+rVV10": 4.25, "optB88-vdW": 4.31, "RPBE": 4.06}, "largest_move_in_rev-vdW-DF2_in_Å": 0.44}, {"face": "(110), ending 2", "outer_planes_as_cut_with_their_depths_in_Å": "Al 0.0; Cu2 0.8; Al 1.6; Al2 2.9", "cell_in_Å²": 20.8, "surface_energy_in_J/m²": {"rev-vdW-DF2": 1.26, "r²SCAN+rVV10": 1.37, "optB88-vdW": 1.17, "RPBE": 0.97}, "rev-vdW-DF2_at_the_Al-poor_and_rich_limits": [1.24, 1.29], "work_function_in_eV": {"rev-vdW-DF2": 4.48, "r²SCAN+rVV10": 4.46, "optB88-vdW": 4.49, "RPBE": 4.2}, "largest_move_in_rev-vdW-DF2_in_Å": 0.31}, {"face": "(101), ending 3", "outer_planes_as_cut_with_their_depths_in_Å": "Al 0.0; Cu 0.3; Al 0.7; Al 1.9", "cell_in_Å²": 23.5, "surface_energy_in_J/m²": {"rev-vdW-DF2": 1.26, "r²SCAN+rVV10": 1.42, "optB88-vdW": 1.14, "RPBE": 1.01}, "work_function_in_eV": {"rev-vdW-DF2": 4.68, "r²SCAN+rVV10": 4.67, "optB88-vdW": 4.69, "RPBE": 4.43}, "largest_move_in_rev-vdW-DF2_in_Å": 0.5}, {"face": "(310), ending 3", "outer_planes_as_cut_with_their_depths_in_Å": "Al 0.0; Al 0.1; Al 1.3; Al 1.4", "cell_in_Å²": 46.5, "surface_energy_in_J/m²": {"rev-vdW-DF2": 1.26, "r²SCAN+rVV10": 1.35, "optB88-vdW": 1.14, "RPBE": 1.05}, "rev-vdW-DF2_at_the_Al-poor_and_rich_limits": [1.28, 1.24], "work_function_in_eV": {"rev-vdW-DF2": 4.07, "r²SCAN+rVV10": 4.02, "optB88-vdW": 4.08, "RPBE": 3.86}, "largest_move_in_rev-vdW-DF2_in_Å": 0.55}, {"face": "(100), ending 3", "outer_planes_as_cut_with_their_depths_in_Å": "Al2 0.0; Al2 1.1; Cu2 2.1; Al2 3.0", "cell_in_Å²": 29.4, "surface_energy_in_J/m²": {"rev-vdW-DF2": 1.27, "r²SCAN+rVV10": 1.41, "optB88-vdW": 1.15, "RPBE": 1.09}, "rev-vdW-DF2_at_the_Al-poor_and_rich_limits": [1.3, 1.24], "work_function_in_eV": {"rev-vdW-DF2": 4.5, "r²SCAN+rVV10": 4.5, "optB88-vdW": 4.51, "RPBE": 4.3}, "largest_move_in_rev-vdW-DF2_in_Å": 0.27}, {"face": "(211), ending 3", "outer_planes_as_cut_with_their_depths_in_Å": "Cu 0.0; Al 0.2; Al 0.5; Al 0.7", "cell_in_Å²": 37.6, "surface_energy_in_J/m²": {"rev-vdW-DF2": 1.28, "r²SCAN+rVV10": 1.4, "optB88-vdW": 1.18, "RPBE": 1.01}, "work_function_in_eV": {"rev-vdW-DF2": 4.33, "r²SCAN+rVV10": 4.24, "optB88-vdW": 4.33, "RPBE": 4.05}, "largest_move_in_rev-vdW-DF2_in_Å": 0.35}, {"face": "(112), ending 3", "outer_planes_as_cut_with_their_depths_in_Å": "Al 0.0; Al2Cu2 0.7; Al 1.3; Al 2.1", "cell_in_Å²": 42.0, "surface_energy_in_J/m²": {"rev-vdW-DF2": 1.28, "r²SCAN+rVV10": 1.43, "optB88-vdW": 1.17, "RPBE": 1.02}, "work_function_in_eV": {"rev-vdW-DF2": 4.44, "r²SCAN+rVV10": 4.4, "optB88-vdW": 4.45, "RPBE": 4.18}, "largest_move_in_rev-vdW-DF2_in_Å": 0.31}, {"face": "(111), ending 2", "outer_planes_as_cut_with_their_depths_in_Å": "Al 0.0; Al2 0.6; Al 1.2; Cu2 1.4", "cell_in_Å²": 55.4, "surface_energy_in_J/m²": {"rev-vdW-DF2": 1.31, "r²SCAN+rVV10": 1.45, "optB88-vdW": 1.19, "RPBE": 1.07}, "rev-vdW-DF2_at_the_Al-poor_and_rich_limits": [1.32, 1.29], "work_function_in_eV": {"rev-vdW-DF2": 4.32, "r²SCAN+rVV10": 4.27, "optB88-vdW": 4.33, "RPBE": 4.09}, "largest_move_in_rev-vdW-DF2_in_Å": 0.24}, {"face": "(111), ending 3", "outer_planes_as_cut_with_their_depths_in_Å": "Al2 0.0; Al 0.6; Cu2 0.8; Al 1.0", "cell_in_Å²": 55.4, "surface_energy_in_J/m²": {"rev-vdW-DF2": 1.33, "r²SCAN+rVV10": 1.49, "optB88-vdW": 1.22, "RPBE": 1.07}, "rev-vdW-DF2_at_the_Al-poor_and_rich_limits": [1.34, 1.33], "work_function_in_eV": {"rev-vdW-DF2": 4.4, "r²SCAN+rVV10": 4.35, "optB88-vdW": 4.41, "RPBE": 4.16}, "largest_move_in_rev-vdW-DF2_in_Å": 0.29}, {"face": "(111), ending 4", "outer_planes_as_cut_with_their_depths_in_Å": "Al 0.0; Cu2 0.2; Al 0.4; Al2 1.0", "cell_in_Å²": 55.4, "surface_energy_in_J/m²": {"rev-vdW-DF2": 1.35, "r²SCAN+rVV10": 1.51, "optB88-vdW": 1.24, "RPBE": 1.06}, "rev-vdW-DF2_at_the_Al-poor_and_rich_limits": [1.34, 1.36], "work_function_in_eV": {"rev-vdW-DF2": 4.34, "r²SCAN+rVV10": 4.26, "optB88-vdW": 4.36, "RPBE": 4.06}, "largest_move_in_rev-vdW-DF2_in_Å": 0.33}, {"face": "(211), ending 5", "outer_planes_as_cut_with_their_depths_in_Å": "Al 0.0; Al 0.1; Al 0.4; Cu 0.7", "cell_in_Å²": 37.6, "surface_energy_in_J/m²": {"rev-vdW-DF2": 1.36, "r²SCAN+rVV10": 1.52, "optB88-vdW": 1.22, "RPBE": 1.13}, "rev-vdW-DF2_at_the_Al-poor_and_rich_limits": [1.37, 1.35], "work_function_in_eV": {"rev-vdW-DF2": 4.41, "r²SCAN+rVV10": 4.4, "optB88-vdW": 4.43, "RPBE": 4.19}, "largest_move_in_rev-vdW-DF2_in_Å": 0.74}, {"face": "(110), ending 4", "outer_planes_as_cut_with_their_depths_in_Å": "Al 0.0; Al2 1.4; Al 2.7; Cu2 3.5", "cell_in_Å²": 20.8, "surface_energy_in_J/m²": {"rev-vdW-DF2": 1.37, "r²SCAN+rVV10": 1.57, "optB88-vdW": 1.24, "RPBE": 1.17}, "rev-vdW-DF2_at_the_Al-poor_and_rich_limits": [1.41, 1.33], "work_function_in_eV": {"rev-vdW-DF2": 4.37, "r²SCAN+rVV10": 4.33, "optB88-vdW": 4.39, "RPBE": 4.15}, "largest_move_in_rev-vdW-DF2_in_Å": 0.21}, {"face": "(310), ending 1", "outer_planes_as_cut_with_their_depths_in_Å": "Al 0.0; Al 0.1; Cu2 0.4; Al 0.6", "cell_in_Å²": 46.5, "surface_energy_in_J/m²": {"rev-vdW-DF2": 1.38, "r²SCAN+rVV10": 1.53, "optB88-vdW": 1.27, "RPBE": 1.13}, "work_function_in_eV": {"rev-vdW-DF2": 4.58, "r²SCAN+rVV10": 4.54, "optB88-vdW": 4.59, "RPBE": 4.32}, "largest_move_in_rev-vdW-DF2_in_Å": 0.6}, {"face": "(301), ending 2", "outer_planes_as_cut_with_their_depths_in_Å": "Al 0.0; Al 0.1; Cu 0.5; Al 0.9", "cell_in_Å²": 47.8, "surface_energy_in_J/m²": {"rev-vdW-DF2": 1.38, "r²SCAN+rVV10": 1.51, "optB88-vdW": 1.26, "RPBE": 1.15}, "rev-vdW-DF2_at_the_Al-poor_and_rich_limits": [1.39, 1.37], "work_function_in_eV": {"rev-vdW-DF2": 4.26, "r²SCAN+rVV10": 4.19, "optB88-vdW": 4.27, "RPBE": 4.01}, "largest_move_in_rev-vdW-DF2_in_Å": 0.65}, {"face": "(100), ending 1", "outer_planes_as_cut_with_their_depths_in_Å": "Al2 0.0; Cu2 1.0; Al2 1.9; Al2 3.0", "cell_in_Å²": 29.4, "surface_energy_in_J/m²": {"rev-vdW-DF2": 1.46, "r²SCAN+rVV10": 1.65, "optB88-vdW": 1.34, "RPBE": 1.23}, "work_function_in_eV": {"rev-vdW-DF2": 4.55, "r²SCAN+rVV10": 4.54, "optB88-vdW": 4.57, "RPBE": 4.32}, "largest_move_in_rev-vdW-DF2_in_Å": 0.13}, {"face": "(301), ending 1", "outer_planes_as_cut_with_their_depths_in_Å": "Cu 0.0; Al 0.4; Al 0.5; Cu 0.9", "cell_in_Å²": 47.8, "surface_energy_in_J/m²": {"rev-vdW-DF2": 1.51, "r²SCAN+rVV10": 1.66, "optB88-vdW": 1.4, "RPBE": 1.24}, "rev-vdW-DF2_at_the_Al-poor_and_rich_limits": [1.5, 1.52], "work_function_in_eV": {"rev-vdW-DF2": 4.3, "r²SCAN+rVV10": 4.2, "optB88-vdW": 4.31, "RPBE": 4.01}, "largest_move_in_rev-vdW-DF2_in_Å": 0.46}, {"face": "(112), ending 1", "outer_planes_as_cut_with_their_depths_in_Å": "Al2Cu2 0.0; Al 0.7; Al 1.4; Al2Cu2 2.1", "cell_in_Å²": 42.0, "surface_energy_in_J/m²": {"rev-vdW-DF2": 1.56, "r²SCAN+rVV10": 1.78, "optB88-vdW": 1.44, "RPBE": 1.27}, "rev-vdW-DF2_at_the_Al-poor_and_rich_limits": [1.55, 1.57], "work_function_in_eV": {"rev-vdW-DF2": 4.68, "r²SCAN+rVV10": 4.64, "optB88-vdW": 4.7, "RPBE": 4.41}, "largest_move_in_rev-vdW-DF2_in_Å": 0.26}, {"face": "(111), ending 1", "outer_planes_as_cut_with_their_depths_in_Å": "Cu2 0.0; Al 0.2; Al2 0.8; Al 1.4", "cell_in_Å²": 55.4, "surface_energy_in_J/m²": {"rev-vdW-DF2": 1.56, "r²SCAN+rVV10": 1.77, "optB88-vdW": 1.44, "RPBE": 1.24}, "rev-vdW-DF2_at_the_Al-poor_and_rich_limits": [1.54, 1.57], "work_function_in_eV": {"rev-vdW-DF2": 4.52, "r²SCAN+rVV10": 4.43, "optB88-vdW": 4.54, "RPBE": 4.22}, "largest_move_in_rev-vdW-DF2_in_Å": 0.28}, {"face": "(310), ending 2", "outer_planes_as_cut_with_their_depths_in_Å": "Cu2 0.0; Al 0.3; Al 0.4; Al 1.6", "cell_in_Å²": 46.5, "surface_energy_in_J/m²": {"rev-vdW-DF2": 1.61, "r²SCAN+rVV10": 1.78, "optB88-vdW": 1.5, "RPBE": 1.34}, "rev-vdW-DF2_at_the_Al-poor_and_rich_limits": [1.59, 1.63], "work_function_in_eV": {"rev-vdW-DF2": 4.37, "r²SCAN+rVV10": 4.25, "optB88-vdW": 4.38, "RPBE": 4.05}, "largest_move_in_rev-vdW-DF2_in_Å": 0.36}, {"face": "(211), ending 2", "outer_planes_as_cut_with_their_depths_in_Å": "Cu 0.0; Cu 1.2; Al 1.4; Al 1.7", "cell_in_Å²": 37.6, "surface_energy_in_J/m²": {"rev-vdW-DF2": 1.66, "r²SCAN+rVV10": 1.88, "optB88-vdW": 1.55, "RPBE": 1.34}, "rev-vdW-DF2_at_the_Al-poor_and_rich_limits": [1.64, 1.69], "work_function_in_eV": {"rev-vdW-DF2": 4.29, "r²SCAN+rVV10": 4.12, "optB88-vdW": 4.31, "RPBE": 3.94}, "largest_move_in_rev-vdW-DF2_in_Å": 0.35}, {"face": "(101), ending 1", "outer_planes_as_cut_with_their_depths_in_Å": "Cu 0.0; Al 0.3; Al 1.5; Cu 1.9", "cell_in_Å²": 23.5, "surface_energy_in_J/m²": {"rev-vdW-DF2": 1.7, "r²SCAN+rVV10": 1.93, "optB88-vdW": 1.57, "RPBE": 1.39}, "rev-vdW-DF2_at_the_Al-poor_and_rich_limits": [1.68, 1.72], "work_function_in_eV": {"rev-vdW-DF2": 4.42, "r²SCAN+rVV10": 4.29, "optB88-vdW": 4.44, "RPBE": 4.09}, "largest_move_in_rev-vdW-DF2_in_Å": 0.21}, {"face": "(211), ending 1", "outer_planes_as_cut_with_their_depths_in_Å": "Al 0.0; Cu 0.2; Cu 1.4; Al 1.6", "cell_in_Å²": 37.6, "surface_energy_in_J/m²": {"rev-vdW-DF2": 1.71, "r²SCAN+rVV10": 1.94, "optB88-vdW": 1.58, "RPBE": 1.42}, "rev-vdW-DF2_at_the_Al-poor_and_rich_limits": [1.7, 1.72], "work_function_in_eV": {"rev-vdW-DF2": 4.59, "r²SCAN+rVV10": 4.54, "optB88-vdW": 4.61, "RPBE": 4.33}, "largest_move_in_rev-vdW-DF2_in_Å": 1.34, "doubt": "Its atoms moved far, so it's no longer the ending that was cut."}, {"face": "(100), ending 2", "outer_planes_as_cut_with_their_depths_in_Å": "Cu2 0.0; Al2 1.0; Al2 2.1; Cu2 3.0", "cell_in_Å²": 29.4, "surface_energy_in_J/m²": {"rev-vdW-DF2": 1.72, "r²SCAN+rVV10": 1.94, "optB88-vdW": 1.61, "RPBE": 1.41}, "rev-vdW-DF2_at_the_Al-poor_and_rich_limits": [1.69, 1.75], "work_function_in_eV": {"rev-vdW-DF2": 4.51, "r²SCAN+rVV10": 4.4, "optB88-vdW": 4.52, "RPBE": 4.18}, "largest_move_in_rev-vdW-DF2_in_Å": 0.27}, {"face": "(001), ending 2", "outer_planes_as_cut_with_their_depths_in_Å": "Cu2 0.0; Al4 1.2; Cu2 2.4; Al4 3.7", "cell_in_Å²": 36.5, "surface_energy_in_J/m²": {"rev-vdW-DF2": 1.88, "r²SCAN+rVV10": 2.17, "optB88-vdW": 1.76, "RPBE": 1.53}, "rev-vdW-DF2_at_the_Al-poor_and_rich_limits": [1.86, 1.9], "work_function_in_eV": {"rev-vdW-DF2": 4.54, "r²SCAN+rVV10": 4.35, "optB88-vdW": 4.56, "RPBE": 4.16}, "largest_move_in_rev-vdW-DF2_in_Å": 0.08}, {"face": "(110), ending 3", "outer_planes_as_cut_with_their_depths_in_Å": "Cu2 0.0; Al 0.8; Al2 2.1; Al 3.5", "cell_in_Å²": 20.8, "surface_energy_in_J/m²": {"rev-vdW-DF2": 2.0, "r²SCAN+rVV10": 2.31, "optB88-vdW": 1.87, "RPBE": 1.63}, "rev-vdW-DF2_at_the_Al-poor_and_rich_limits": [1.96, 2.04], "work_function_in_eV": {"rev-vdW-DF2": 4.7, "r²SCAN+rVV10": 4.56, "optB88-vdW": 4.72, "RPBE": 4.32}, "largest_move_in_rev-vdW-DF2_in_Å": 0.16}], "lowest": {"rev-vdW-DF2": "(001), ending 1", "r²SCAN+rVV10": "(001), ending 1", "optB88-vdW": "(001), ending 1", "RPBE": "(001), ending 1"}, "lowest_slab_in_rev-vdW-DF2": {"cell": {"a_Å": 6.044, "b_Å": 6.044, "c_Å": 26.0, "alpha": 90.0, "beta": 90.0, "gamma": 90.0}, "fractional_positions": "Al 0.1532 0.3465 0.2388; Al 0.3468 0.8469 0.2388; Al 0.6535 0.1536 0.2387; Al 0.8465 0.6531 0.2388; Cu 0.4998 0.5000 0.2760; Cu 0.9999 0.9999 0.2761; Al 0.6573 0.8428 0.3265; Al 0.8426 0.3427 0.3265; Al 0.1572 0.6573 0.3265; Al 0.3428 0.1574 0.3265; Cu 0.0001 0.0001 0.3716; Cu 0.5000 0.5001 0.3716; Al 0.1583 0.3417 0.4181; Al 0.3417 0.8417 0.4181; Al 0.6583 0.1583 0.4181; Al 0.8417 0.6583 0.4181; Cu 0.5000 0.5000 0.4649; Cu 0.0000 0.0000 0.4649; Al 0.6583 0.8417 0.5118; Al 0.8417 0.3417 0.5118; Al 0.1583 0.6583 0.5118; Al 0.3417 0.1583 0.5118; Cu 0.0000 0.9999 0.5582; Cu 0.5000 0.5001 0.5582; Al 0.1573 0.3426 0.6033; Al 0.3427 0.8428 0.6034; Al 0.6573 0.1574 0.6033; Al 0.8427 0.6572 0.6033; Cu 0.5000 0.5002 0.6538; Cu 0.0001 0.0000 0.6538; Al 0.6533 0.8470 0.6911; Al 0.8465 0.3465 0.6911; Al 0.1532 0.6531 0.6910; Al 0.3467 0.1536 0.6911"}, "run_times": ["rev-vdW-DF2 relaxation of a slab, 29 runs (20 to 52 atoms): 19 to 80 s each on 16 vCPUs (AMD EPYC).", "rev-vdW-DF2 single point, with a search for lower electronic states, 29 runs (20 to 52 atoms): 42 to 149 s each on 16 vCPUs (AMD EPYC).", "r²SCAN+rVV10 single point, with a search for lower electronic states, 29 runs (20 to 52 atoms): 80 to 272 s each on 16 vCPUs (AMD EPYC).", "optB88-vdW single point, with a search for lower electronic states, 29 runs (20 to 52 atoms): 12 to 32 s each on 16 vCPUs (AMD EPYC).", "RPBE single point, with a search for lower electronic states, 29 runs (20 to 52 atoms): 9 to 40 s each on 16 vCPUs (AMD EPYC, Intel Xeon)."]}